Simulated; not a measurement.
{"property": "binding of a point defect to a dislocation", "host": "Nb", "host_structure": "bcc", "dislocation": "1/2⟨111⟩ screw dislocation", "burgers_vector": "1/2⟨111⟩, 2.83 Å long", "line": "⟨111⟩", "defect": "interstitial H", "series": ["Interstitials at the 1/2⟨111⟩ screw dislocation in Nb, by defect", "Interstitial H at the dislocations of Nb, by dislocation", "Interstitial H at the 1/2⟨111⟩ screw dislocation in bcc elements, by host"], "definition": "The defect's energy in the perfect crystal less that at its best place found at the core, each over the same cell without it, so that a positive value means attraction. The defect is defined by the atoms added and removed, and may take any shape.", "cell": "A periodic cell of 405 atoms, 8.5 Å long along the line, has two straight dislocations of opposite sign. Each lies 20 Å from the nearest other, and the cell was strained to cancel its mean normal stresses across the line, which leaves shear stresses of up to 0.1 GPa. One dislocation takes the defect.", "method": "Plane-wave PAW DFT in our DFT code, at 0 K, with no vibrations or spin–orbit coupling. Every run has a cutoff of 330 eV (the middle of its fade, and below the program's default for many elements) and Gaussian smearing of 0.25 eV. PBEsol relaxed the structures, at its own lattice. The values in r²SCAN and RPBE are single points on those, scaled to each one's own volume. Each supercell's energy follows our DFT code's search for lower electronic states, magnetic ones included. The reference is a perfect supercell of 216 atoms with the same length along the line. Forces are under 0.02 eV/Å, with the atoms over 11 Å across the line from the defect held, on a 1×1×2 k-mesh that is shifted by a quarter step. Half-shifted meshes of 2×2×7 and 3×3×7 in the two cells, run from the same moments with no new search, change PBEsol's binding by +0.02 eV, which is added to each method's value. They also decide between places within 0.08 eV.", "search": "At the core the learned potential PET-MAD made 85 relaxations, from unlike hollows and other places and from random leaps. DFT relaxed 4 structures: the lowest of those. The perfect crystal was searched likewise, with 1 in DFT.", "known_errors": "This kind of calculation narrowly missed its check against measurements. r²SCAN gave 9 of 13 bindings within a factor of 1.5 (median error 18%), while H in Al, N in Fe, O in Ta and Ag in Al were 36 to 70% too weak. Differences between like cases had 13 of 16 signs right, but a median error of 53%, where 50% was allowed. That covers only the hosts Al, Fe, Ni, Cu, Ag, Ta and W. In a test with embedded-atom potentials, this cell bound a vacancy 1% more strongly in W and 7% more strongly in Fe than a cell over twice as wide. In 5 DFT repeats, a line at least half as long again changed the binding by 0.015 eV (3%) on average. In 11 random cases, a search twice as wide and from another seed changed none by over 0.03 eV (3%). On nine bindings in Al, Cu, Mo and W, eight of them in smaller cells, r²SCAN in VASP differed by 0.012 eV (2%) on average, and by at most 0.035 eV (9%). On 27 in Al, Nb and Ta it differed by 0.029 eV (4%) on average, and most for Fe, whose moments differed too: by 0.12 eV (14%) in Ta, and by 0.23 eV in Nb, where our DFT code found no binding. In 58 tests of r²SCAN, PBEsol and RPBE on small cells, these settings gave forces within 0.5% of those at 600 eV with the default cores.", "binding_energy_eV": {"PBEsol": 0.04, "r²SCAN": 0.02, "RPBE": 0.02}, "agreement": "At least one is within 0.03 eV of zero, so the sign is unsure. They span 0.02 eV, or 75% of their mean size.", "by_place": {"about": "PBEsol's binding at each unlike place that it relaxed, on the relaxations' mesh, plus the finer meshes' change of the best place's binding. So the other rows can be 0.1 eV off.", "columns": ["x from the core's middle (Å)", "y", "the clean site's volume (% over the crystal's)", "nearest atoms", "binding (eV)"], "rows": [[-2.2, 0.4, 1.8, "5 Nb at 1.97–2.16 Å", 0.04], [-1.6, -8.0, 1.1, "4 Nb at 1.91–1.92 Å", 0.01], [-1.5, 0.7, 1.8, "5 Nb at 1.98–2.20 Å", -0.03], [-0.2, 0.0, 2.8, "4 Nb at 1.91–1.93 Å", -0.06]]}, "structures_in_PBEsol": {"about": "Of the main states. Atoms are given in Å from the guest, with z along the line, and at the core y normal to {110}. The crystal's nearest neighbours are 2.83 Å apart. An interstitial's clean site is the six nearest atoms of the clean cell. A Löwdin charge depends on its basis, and suits only a comparison of the two places.", "clean_core": {"atoms_unlike_the_crystal's_by_common_neighbour_analysis_in_2.83_ang_of_line": {"other": 3}}, "at_the_core": {"ang_from_the_core's_middle": 2.2, "clean_site's_Voronoi_volume_percent_over_the_crystal's": 1.8, "nearest_atoms": "5 Nb at 1.97–2.16 Å", "host_atoms_that_moved_over_0.3_bonds": 0, "Lowdin_charge_e": -0.12, "moment_added_to_the_cell_muB": 0.0, "atoms": ["H 0.00 0.00 0.00", "Nb 1.05 -1.06 1.28", "Nb -0.36 1.44 -1.33", "Nb -1.74 -0.99 0.03", "Nb -0.34 1.39 1.56", "Nb 1.00 -1.02 -1.62", "Nb 2.37 1.38 -0.80", "Nb -0.40 -3.28 -0.58", "Nb -2.98 1.38 0.75", "Nb 2.36 1.37 2.05", "Nb -1.72 -0.97 -2.80", "Nb -1.71 -0.97 2.87", "Nb 3.74 -0.99 0.18", "Nb 1.03 3.73 0.31", "Nb -2.99 1.38 -2.09", "Nb -0.39 -3.28 2.26", "Nb -1.60 3.73 -0.43", "Nb 2.38 -3.33 0.68"]}, "in_the_perfect_crystal": {"nearest_atoms": "4 Nb at 1.90–1.91 Å", "host_atoms_that_moved_over_0.3_bonds": 0, "Lowdin_charge_e": -0.11, "moment_added_to_the_cell_muB": 0.0, "atoms": ["H 0.00 0.00 0.00", "Nb 0.34 1.81 0.48", "Nb 1.74 -0.61 -0.49", "Nb -1.04 -0.61 1.48", "Nb -1.04 -0.60 -1.48", "Nb -2.35 1.74 -0.48", "Nb 1.68 -0.58 2.38", "Nb 0.34 -2.91 0.47", "Nb 0.34 1.75 -2.38", "Nb 3.01 1.74 1.42", "Nb 0.34 1.74 3.31", "Nb -2.35 1.74 2.36", "Nb 3.01 1.73 -1.42", "Nb 1.68 -0.59 -3.31", "Nb -3.68 -0.58 0.48", "Nb 0.33 -2.90 -2.37", "Nb -2.35 -2.90 -0.48"]}}, "run_times": ["PBEsol relaxation of the host alone in the dipole's cell, with a search for lower electronic states, in our DFT code (405 atoms): 86 s on one H200.", "a search of a defect's sites and shapes, with the learned potential PET-MAD, 2 runs (216 to 405 atoms): 129 to 164 s each on 16 vCPUs (AMD EPYC).", "PBEsol relaxation of the defect in the dipole's cell, with a search for lower electronic states, in our DFT code, 4 runs (406 atoms): 78 to 83 s each on one H100.", "PBEsol single point of the host alone in the dipole's cell, on a finer mesh, in our DFT code (405 atoms): 27 s on one H200.", "PBEsol single point of the defect in the dipole's cell, on a finer mesh, in our DFT code, 3 runs (406 atoms): 28 to 35 s each on one H100.", "r²SCAN single point of the defect in the dipole's cell, with a search for lower electronic states, in our DFT code (406 atoms): 122 s on one H100.", "r²SCAN single point of the host alone in the dipole's cell, with a search for lower electronic states, in our DFT code (405 atoms): 124 s on one H100.", "RPBE single point of the defect in the dipole's cell, with a search for lower electronic states, in our DFT code (406 atoms): 71 s on one H100.", "RPBE single point of the host alone in the dipole's cell, with a search for lower electronic states, in our DFT code (405 atoms): 76 s on one H200.", "PBEsol relaxation of the host alone in the perfect supercell, with a search for lower electronic states, in our DFT code (216 atoms): 707 s on 16 vCPUs (AMD EPYC).", "PBEsol relaxation of the defect in the perfect supercell, with a search for lower electronic states, in our DFT code (217 atoms): 33 s on one H100.", "PBEsol single point of the host alone in the perfect supercell, on a finer mesh, in our DFT code (216 atoms): 22 s on one H200.", "PBEsol single point of the defect in the perfect supercell, on a finer mesh, in our DFT code (217 atoms): 19 s on one H100.", "r²SCAN single point of the defect in the perfect supercell, with a search for lower electronic states, in our DFT code (217 atoms): 44 s on one H100.", "r²SCAN single point of the host alone in the perfect supercell, with a search for lower electronic states, in our DFT code (216 atoms): 1,597 s on 16 vCPUs (AMD EPYC).", "RPBE single point of the defect in the perfect supercell, with a search for lower electronic states, in our DFT code (217 atoms): 30 s on one H100.", "RPBE single point of the host alone in the perfect supercell, with a search for lower electronic states, in our DFT code (216 atoms): 891 s on 16 vCPUs (AMD EPYC)."]}